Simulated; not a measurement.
{"formula": "Ag3F4", "space_group": "I-42d", "property": "Bader charges", "method": {"name": "r²SCAN, with Bader's analysis of the density", "program": "our DFT code", "known_error": "In our tests on over 100 crystals, our DFT code's and VASP's mean charges of an element differed by 0.01 e in the median, and by about 0.3 e at most, in perchlorates, where our DFT code's match a calculation with all the electrons."}, "notes": ["Sites are numbered by element in the order of the structure's list, and are given only where an element's atoms differ by 0.05 e or more.", "A Bader charge is not an oxidation state: in a salt it's usually smaller, and in an alloy it also counts how the atoms share the space.", "Our own script averages the atoms' charges, and gives any maximum of the density on a bond between two like atoms of a non-metal or metalloid to those atoms.", "The remaining notes are on the crystal's structure and ground state.", "r²SCAN can choose the wrong magnetic order, or give one to a crystal that really has none."], "caution": "The crystal's structure or ground state is in some doubt; see the notes after the results.", "structure": {"cell": {"a": 6.901, "c": 7.927}, "sites": [["Ag", "4a", 0, 0, 0], ["Ag", "8d", 0.4206, 0.25, 0.125], ["F", "16e", 0.0574, 0.1974, 0.2948]], "relaxed_in": "r²SCAN", "starting_structure": "a guess, made by putting other elements into another crystal's structure, and relaxing or resizing it with learned potentials"}, "values": {"mean_charges_e": {"Ag": 0.94, "F": -0.7}, "charges_of_unlike_sites_e": {"Ag1": 1.17, "Ag2": 0.82}, "mean_basin_volumes_Å3": {"Ag": 16.0, "F": 11.6}}, "ground_state": {"method": "r²SCAN", "program": "our DFT code", "energy_above_hull_meV_per_atom": 0, "magnetic_order": "ferromagnetic"}, "notes_on_the_results": {"notes": ["The remaining notes are on the crystal's structure and ground state.", "Learned potentials relaxed some other structures of this formula and put them higher, and DFT didn't calculate them, so one may still be lower.", "Without a U, the gap in r²SCAN of a compound with moments on an open d shell can be several times too narrow."]}, "run_times": {"this_property": ["Our DFT code, r²SCAN single point with Bader charges (14 atoms, 256 k-points, spin-polarised): 73 s on 4 vCPUs (AMD EPYC)."]}}